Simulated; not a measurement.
{"material": "P6₃/mmc MoTe₂(0001) on F-43m CdSe(110)", "family": "junctions of semiconductors and insulators", "design": {"substrate": "CdSe F-43m", "film": "MoTe2", "fit": 1}, "method": "One abrupt interface between two stoichiometric slabs in vacuum, at 0 K, with the film strained to the substrate. Indices are on the axes of each space group's standard setting. Each crystal was relaxed beforehand in r²SCAN+rVV10 in VASP. The learned potential PET-MAD ranked its faces and endings, and with D3 chose the arrangement, and but for magnetic metals and some other magnets set the film's thinning and inner displacements and each slab's far face, which DFT holds as they are. r²SCAN+rVV10 in our DFT code (PAW, 480 eV, dipole correction) relaxed up to 6 Å on each side of the interface, and the same atoms of each slab alone, for up to three pairs of endings. The values are those of the pair with the highest work of separation less the cost of its two cuts, which is the potential's less what the bare slabs gain in DFT. Band edges are those of the unstrained bulk crystals in HSE06, plus any spin–orbit shift from r²SCAN in VASP, lined up by the atoms' potentials in each slab's middle, and followed to the interface along any field there.", "check_against_measurements": {"summary": "The valence offsets were compared with published measurements on 103 pairs, whatever face was measured, and the conduction offsets on 40, many of them derived from measured gaps. They were 0.91 and 0.93 eV off (root mean square). Half of the valence offsets were within 0.38 eV, but 19 missed by over 1 eV, and the worst by 3.9 eV. Sorted afterwards, those with a face that is said to be made neutral by a partly filled plane, or with a warning of a field, did no better than predicting no change, and those with a gap of over 6 eV were about 1.2 eV off. The work and the dipole are unchecked. About a fifth of the library was added after this comparison: most of its magnets, ordered alloys and semimetals, every crystal of over 24 atoms, and those with Pr, Nd or a noble gas.", "properties": {"valence offset": {"bar": "missed, with a mean error in a change of 0.92 eV, against a bar of 0.35 and 1.76 for predicting no change", "least_change_taken_as_resolved": "0.95 eV"}, "conduction offset": {"bar": "missed, with a mean error in a change of 0.70 eV, against a bar of 0.35 and 1.42 for predicting no change", "least_change_taken_as_resolved": "0.95 eV"}}}, "known_limit": "Our DFT code often warns that a k-mesh, which is shifted off Γ, lacks the crystal's symmetry. For 107 bulk crystals with that warning, the HSE06 gaps were within 0.1 eV of VASP's. Its effect on the slabs is untested.", "warnings": ["Nothing tests how far the two crystals would react in time, or whether this interface could be grown. Other faces, endings or oxygen contents can give very different values."], "substrate": {"formula": "CdSe", "space_group": "F-43m", "lattice_lengths_A": [6.111, 6.111, 6.111], "face": "(110)", "cells_in_the_ending": 1, "outer_planes_before_relaxing": "CdSe, CdSe at 2.2 Å", "on_the_relaxed_bare_face": "each element's outermost atom lies at a depth of 0.0 Å for Se and 0.7 Å for Cd", "hse06_gap_eV": 1.39, "r2scan_rvv10_gap_without_spin_orbit_coupling_eV": 1.01, "spin_orbit_coupling_included": true, "bare_ionisation_energy_eV": 6.18, "bare_electron_affinity_eV": 4.79}, "film": {"formula": "MoTe2", "space_group": "P6_3/mmc", "lattice_lengths_A": [3.546, 3.546, 14.239], "face": "(0001)", "cells_in_the_ending": 1, "outer_planes_before_relaxing": "Te, Mo at 1.8 Å", "on_the_relaxed_bare_face": "each element's outermost atom lies at a depth of 0.0 Å for Te and 1.8 Å for Mo", "note": "The lattice lengths are the unstrained crystal's, and the bare levels the strained film's.", "hse06_gap_eV": 1.21, "r2scan_rvv10_gap_without_spin_orbit_coupling_eV": 0.9, "spin_orbit_coupling_included": true, "bare_ionisation_energy_eV": 5.08, "bare_electron_affinity_eV": 3.87}, "fit": "10 cells of MoTe₂(0001) on 4 of CdSe(110), with [1-100] along [001], in 105.6 Å² and 208 atoms; the film is strained by −0.5% and −2.5% in the plane and +1.3% along its normal", "values": {"valence_offset_eV": 0.87, "conduction_offset_eV": 0.69, "work_of_separation_J_per_m2": 0.25, "shortest_distance_across_A": 3.58, "interface_dipole_eV": -0.23, "alignment": "staggered (type II), with the lower conduction edge in CdSe and the higher valence edge in MoTe₂"}, "standard_errors": {}, "definitions": {"valence_offset_eV": "The film's valence edge less the substrate's.", "conduction_offset_eV": "The film's conduction edge less the substrate's.", "work_of_separation_J_per_m2": "The energy to part the interface into two relaxed slabs, with the film still strained.", "shortest_distance_across_A": "The shortest distance between an atom of the substrate and one of the film.", "interface_dipole_eV": "How far joining raises the film's levels against the substrate's, from where a common vacuum level puts them."}, "search": ["the learned potential PET-MAD, with D3's dispersion, relaxed 32 placings, and has a work of separation of 0.30 J/m² for this one", "CdSe ends, before relaxing and in one cell of its face, in CdSe, CdSe at 2.2 Å", "MoTe₂ ends, before relaxing and in one cell of its face, in Te, Mo at 1.8 Å"], "other_endings": [], "bonding": "shortest distance across 3.58 Å (Te–Se, the film's atom first); contacts within 1.17 times their covalent radii and 0.7 Å of both atoms' shortest: none", "structure": {"cell_A": [[0.0, 6.111, 0.0], [-17.284, 0.0, 0.0], [0.0, 0.0, 64.0]], "symbols": "Cd Se Cd Se Cd Se Cd Se Cd Se Cd Se Cd Se Cd Se Cd Se Cd Se Cd Se Cd Se Cd Se Cd Se Cd Se Cd Se Cd Se Cd Se Cd Se Cd Se Cd Se Cd Se Cd Se Cd Se Cd Se Cd Se Cd Se Cd Se Cd Se Cd Se Cd Se Cd Se Cd Se Cd Se Cd Se Cd Se Cd Se Cd Se Cd Se Cd Se Cd Se Cd Se Cd Se Cd Se Te Mo Te Te Mo Te Te Mo Te Te Mo Te Te Mo Te Te Mo Te Te Mo Te Te Mo Te Te Mo Te Te Mo Te Te Mo Te Te Mo Te Te Mo Te Te Mo Te Te Mo Te Te Mo Te Te Mo Te Te Mo Te Te Mo Te Te Mo Te Te Mo Te Te Mo Te Te Mo Te Te Mo Te Te Mo Te Te Mo Te Te Mo Te Te Mo Te Te Mo Te Te Mo Te Te Mo Te Te Mo Te Te Mo Te Te Mo Te Te Mo Te Te Mo Te Te Mo Te Te Mo Te Te Mo Te Te Mo Te", "substrate_atoms": 88, "positions_from_the_learned_potential_A": [[-12.96, 0.48, 7.64], [-10.8, 1.69, 6.91], [-10.8, 3.07, 9.13], [-12.96, 4.6, 9.3], [-12.96, 0.04, 11.46], [-10.8, 1.57, 11.37], [-10.8, 3.06, 13.56], [-12.96, 4.58, 13.56], [-12.96, 0.0, 15.72], [-10.8, 1.53, 15.72], [-10.8, 3.06, 17.89], [-12.96, 4.58, 17.89], [-12.96, 0.0, 20.05], [-10.8, 1.53, 20.05], [-10.8, 3.06, 22.21], [-12.96, 4.58, 22.21], [-12.96, 0.03, 24.32], [-10.8, 1.55, 24.39], [-10.8, 3.05, 26.58], [-12.96, 4.59, 26.49], [-12.99, 0.4, 28.21], [-10.82, 1.67, 28.8], [-8.64, 0.48, 7.64], [-6.48, 1.69, 6.91], [-6.48, 3.07, 9.13], [-8.64, 4.6, 9.3], [-8.64, 0.04, 11.46], [-6.48, 1.57, 11.37], [-6.48, 3.06, 13.56], [-8.64, 4.58, 13.56], [-8.64, 0.0, 15.72], [-6.48, 1.53, 15.72], [-6.48, 3.06, 17.89], [-8.64, 4.58, 17.89], [-8.64, 0.0, 20.05], [-6.48, 1.53, 20.05], [-6.48, 3.06, 22.21], [-8.64, 4.58, 22.21], [-8.64, 0.02, 24.32], [-6.48, 1.56, 24.39], [-6.49, 3.06, 26.58], [-8.65, 4.59, 26.5], [-8.64, 0.4, 28.24], [-6.47, 1.67, 28.8], [-4.32, 0.48, 7.64], [-2.15, 1.69, 6.91], [-2.16, 3.07, 9.13], [-4.32, 4.6, 9.3], [-4.32, 0.04, 11.46], [-2.16, 1.57, 11.37], [-2.16, 3.06, 13.56], [-4.32, 4.58, 13.56], [-4.32, 0.0, 15.72], [-2.16, 1.53, 15.72], [-2.16, 3.06, 17.89], [-4.32, 4.58, 17.89], [-4.32, 0.0, 20.05], [-2.16, 1.53, 20.05], [-2.16, 3.06, 22.21], [-4.32, 4.58, 22.21], [-4.32, 0.03, 24.31], [-2.16, 1.56, 24.4], [-2.17, 3.07, 26.59], [-4.33, 4.59, 26.48], [-4.31, 0.41, 28.19], [-2.16, 1.7, 28.82], [-17.28, 0.48, 7.64], [-15.12, 1.69, 6.91], [-15.12, 3.07, 9.13], [-17.28, 4.6, 9.3], [-17.28, 0.04, 11.46], [-15.12, 1.57, 11.37], [-15.12, 3.06, 13.56], [0.0, 4.58, 13.56], [0.0, 0.0, 15.72], [-15.12, 1.53, 15.72], [-15.12, 3.06, 17.89], [0.0, 4.58, 17.89], [0.0, 0.0, 20.05], [-15.12, 1.53, 20.05], [-15.12, 3.06, 22.21], [0.0, 4.58, 22.21], [-17.28, 0.03, 24.31], [-15.12, 1.56, 24.4], [-15.12, 3.07, 26.59], [-0.0, 4.6, 26.48], [-0.01, 0.43, 28.17], [-15.14, 1.69, 28.82], [-8.8, 4.11, 57.09], [-7.07, 3.08, 55.29], [-8.8, 4.11, 53.47], [-7.07, 3.06, 49.97], [-8.8, 4.09, 48.16], [-7.07, 3.06, 46.35], [-8.8, 4.09, 42.76], [-7.07, 3.06, 40.94], [-8.8, 4.09, 39.13], [-7.07, 3.06, 35.63], [-8.8, 4.11, 33.84], [-7.09, 3.08, 32.03], [-12.26, 4.11, 57.09], [-10.53, 3.08, 55.29], [-12.26, 4.11, 53.47], [-10.53, 3.06, 49.97], [-12.26, 4.09, 48.16], [-10.53, 3.06, 46.35], [-12.25, 4.09, 42.76], [-10.53, 3.06, 40.94], [-12.25, 4.09, 39.13], [-10.53, 3.06, 35.63], [-12.26, 4.1, 33.83], [-10.53, 3.09, 32.04], [-10.53, 1.05, 57.09], [-8.8, 0.02, 55.29], [-10.53, 1.05, 53.47], [-8.8, 0.0, 49.97], [-10.53, 1.03, 48.16], [-8.8, 0.0, 46.35], [-10.53, 1.04, 42.76], [-8.8, 0.01, 40.94], [-10.53, 1.04, 39.13], [-8.8, 0.03, 35.64], [-10.53, 1.04, 33.81], [-8.8, 0.01, 31.99], [-15.71, 4.11, 57.09], [-13.99, 3.08, 55.29], [-15.72, 4.11, 53.47], [-13.98, 3.06, 49.97], [-15.71, 4.09, 48.16], [-13.98, 3.06, 46.35], [-15.71, 4.09, 42.76], [-13.98, 3.06, 40.94], [-15.71, 4.09, 39.13], [-13.99, 3.05, 35.63], [-15.72, 4.07, 33.82], [-13.97, 3.07, 32.01], [-13.99, 1.05, 57.09], [-12.26, 0.02, 55.29], [-13.99, 1.05, 53.47], [-12.25, 0.0, 49.97], [-13.98, 1.03, 48.16], [-12.26, 0.0, 46.35], [-13.98, 1.04, 42.76], [-12.25, 0.01, 40.94], [-13.98, 1.04, 39.13], [-12.26, 0.02, 35.63], [-13.99, 1.03, 33.81], [-12.27, 0.0, 31.99], [-1.89, 4.11, 57.09], [-0.16, 3.08, 55.29], [-1.89, 4.11, 53.47], [-0.16, 3.06, 49.97], [-1.88, 4.09, 48.16], [-0.16, 3.06, 46.35], [-1.88, 4.09, 42.76], [-0.16, 3.06, 40.94], [-1.88, 4.09, 39.13], [-0.16, 3.04, 35.63], [-1.89, 4.07, 33.82], [-0.16, 3.05, 32.0], [-0.16, 1.05, 57.09], [-15.72, 0.02, 55.29], [-0.16, 1.05, 53.47], [-15.71, 0.0, 49.97], [-0.16, 1.03, 48.16], [-15.71, 0.0, 46.35], [-0.15, 1.04, 42.76], [-15.71, 0.01, 40.94], [-0.16, 1.04, 39.13], [-15.72, 6.11, 35.62], [-0.16, 1.02, 33.81], [-15.72, 6.09, 32.01], [-5.34, 4.11, 57.09], [-3.62, 3.08, 55.29], [-5.35, 4.11, 53.47], [-3.61, 3.06, 49.97], [-5.34, 4.09, 48.16], [-3.61, 3.06, 46.35], [-5.34, 4.09, 42.76], [-3.61, 3.06, 40.94], [-5.34, 4.09, 39.13], [-3.62, 3.05, 35.63], [-5.34, 4.09, 33.83], [-3.63, 3.06, 32.01], [-3.62, 1.05, 57.09], [-1.89, 0.02, 55.29], [-3.62, 1.05, 53.47], [-1.88, 0.0, 49.97], [-3.61, 1.03, 48.16], [-1.88, 0.0, 46.35], [-3.61, 1.04, 42.76], [-1.88, 0.01, 40.94], [-3.61, 1.04, 39.13], [-1.89, 6.1, 35.62], [-3.62, 1.02, 33.81], [-1.89, 6.09, 32.01], [-7.07, 1.05, 57.09], [-5.35, 0.02, 55.29], [-7.07, 1.05, 53.47], [-5.34, 0.0, 49.97], [-7.07, 1.03, 48.16], [-5.34, 0.0, 46.35], [-7.07, 1.04, 42.76], [-5.34, 0.01, 40.94], [-7.07, 1.04, 39.13], [-5.35, 0.01, 35.63], [-7.08, 1.03, 33.81], [-5.34, 6.11, 32.0]], "relaxed_positions_A": [[-12.96, 0.48, 7.64], [-10.8, 1.69, 6.91], [-10.8, 3.07, 9.13], [-12.96, 4.6, 9.3], [-12.96, 0.04, 11.46], [-10.8, 1.57, 11.37], [-10.8, 3.06, 13.56], [-12.96, 4.58, 13.56], [-12.96, 0.0, 15.72], [-10.8, 1.53, 15.72], [-10.8, 3.06, 17.89], [-12.96, 4.58, 17.89], [-12.96, 0.0, 20.05], [-10.8, 1.53, 20.05], [-10.8, 3.06, 22.21], [-12.96, 4.58, 22.21], [-12.96, 0.03, 24.33], [-10.8, 1.55, 24.37], [-10.8, 3.05, 26.58], [-12.96, 4.59, 26.48], [-12.99, 0.39, 28.23], [-10.82, 1.66, 28.78], [-8.64, 0.48, 7.64], [-6.48, 1.69, 6.91], [-6.48, 3.07, 9.13], [-8.64, 4.6, 9.3], [-8.64, 0.04, 11.46], [-6.48, 1.57, 11.37], [-6.48, 3.06, 13.56], [-8.64, 4.58, 13.56], [-8.64, 0.0, 15.72], [-6.48, 1.53, 15.72], [-6.48, 3.06, 17.89], [-8.64, 4.58, 17.89], [-8.64, 0.0, 20.05], [-6.48, 1.53, 20.05], [-6.48, 3.06, 22.21], [-8.64, 4.58, 22.21], [-8.64, 0.02, 24.34], [-6.48, 1.55, 24.38], [-6.5, 3.06, 26.58], [-8.65, 4.59, 26.49], [-8.64, 0.39, 28.26], [-6.46, 1.67, 28.79], [-4.32, 0.48, 7.64], [-2.15, 1.69, 6.91], [-2.16, 3.07, 9.13], [-4.32, 4.6, 9.3], [-4.32, 0.04, 11.46], [-2.16, 1.57, 11.37], [-2.16, 3.06, 13.56], [-4.32, 4.58, 13.56], [-4.32, 0.0, 15.72], [-2.16, 1.53, 15.72], [-2.16, 3.06, 17.89], [-4.32, 4.58, 17.89], [-4.32, 0.0, 20.05], [-2.16, 1.53, 20.05], [-2.16, 3.06, 22.21], [-4.32, 4.58, 22.21], [-4.32, 0.03, 24.33], [-2.16, 1.56, 24.38], [-2.17, 3.06, 26.58], [-4.33, 4.59, 26.47], [-4.3, 0.4, 28.21], [-2.15, 1.7, 28.82], [-17.28, 0.48, 7.64], [-15.12, 1.69, 6.91], [-15.12, 3.07, 9.13], [-17.28, 4.6, 9.3], [-17.28, 0.04, 11.46], [-15.12, 1.57, 11.37], [-15.12, 3.06, 13.56], [0.0, 4.58, 13.56], [0.0, 0.0, 15.72], [-15.12, 1.53, 15.72], [-15.12, 3.06, 17.89], [0.0, 4.58, 17.89], [0.0, 0.0, 20.05], [-15.12, 1.53, 20.05], [-15.12, 3.06, 22.21], [0.0, 4.58, 22.21], [-17.28, 0.03, 24.32], [-15.12, 1.56, 24.38], [-15.12, 3.06, 26.58], [-0.0, 4.58, 26.47], [-0.01, 0.41, 28.18], [-15.15, 1.69, 28.81], [-8.81, 4.12, 57.12], [-7.08, 3.09, 55.32], [-8.81, 4.12, 53.5], [-7.08, 3.07, 50.01], [-8.81, 4.1, 48.19], [-7.08, 3.07, 46.38], [-8.81, 4.1, 42.79], [-7.08, 3.08, 40.98], [-8.81, 4.1, 39.16], [-7.07, 3.07, 35.66], [-8.8, 4.11, 33.86], [-7.09, 3.09, 32.04], [-12.27, 4.12, 57.12], [-10.54, 3.09, 55.32], [-12.27, 4.12, 53.5], [-10.54, 3.07, 50.01], [-12.26, 4.1, 48.19], [-10.54, 3.07, 46.38], [-12.26, 4.1, 42.79], [-10.54, 3.08, 40.98], [-12.26, 4.1, 39.16], [-10.53, 3.07, 35.66], [-12.26, 4.1, 33.85], [-10.53, 3.1, 32.05], [-10.54, 1.06, 57.12], [-8.81, 0.03, 55.32], [-10.54, 1.06, 53.5], [-8.81, 0.01, 50.01], [-10.54, 1.04, 48.19], [-8.81, 0.02, 46.38], [-10.53, 1.05, 42.79], [-8.81, 0.02, 40.98], [-10.54, 1.05, 39.16], [-8.8, 0.04, 35.65], [-10.53, 1.05, 33.82], [-8.8, 0.01, 32.01], [-15.72, 4.12, 57.12], [-14.0, 3.09, 55.32], [-15.73, 4.12, 53.5], [-13.99, 3.07, 50.01], [-15.72, 4.1, 48.19], [-13.99, 3.07, 46.38], [-15.72, 4.1, 42.79], [-13.99, 3.08, 40.98], [-15.72, 4.1, 39.16], [-13.99, 3.06, 35.66], [-15.72, 4.07, 33.84], [-13.97, 3.08, 32.03], [-14.0, 1.06, 57.12], [-12.27, 0.03, 55.32], [-14.0, 1.06, 53.5], [-12.26, 0.01, 50.01], [-13.99, 1.04, 48.19], [-12.26, 0.02, 46.38], [-13.99, 1.05, 42.79], [-12.26, 0.02, 40.98], [-13.99, 1.05, 39.16], [-12.26, 0.03, 35.64], [-13.99, 1.04, 33.82], [-12.27, 0.0, 32.02], [-1.9, 4.12, 57.12], [-0.17, 3.09, 55.32], [-1.9, 4.12, 53.5], [-0.17, 3.07, 50.01], [-1.89, 4.1, 48.19], [-0.17, 3.07, 46.38], [-1.89, 4.1, 42.79], [-0.16, 3.08, 40.98], [-1.89, 4.1, 39.16], [-0.16, 3.05, 35.65], [-1.89, 4.06, 33.84], [-0.16, 3.06, 32.01], [-0.17, 1.06, 57.12], [-15.73, 0.03, 55.32], [-0.17, 1.06, 53.5], [-15.72, 0.01, 50.01], [-0.17, 1.04, 48.19], [-15.72, 0.02, 46.38], [-0.16, 1.05, 42.79], [-15.72, 0.02, 40.98], [-0.16, 1.05, 39.16], [-15.72, 6.11, 35.64], [-0.16, 1.03, 33.83], [-15.72, 6.09, 32.03], [-5.35, 4.12, 57.12], [-3.63, 3.09, 55.32], [-5.35, 4.12, 53.5], [-3.62, 3.07, 50.01], [-5.35, 4.1, 48.19], [-3.62, 3.07, 46.38], [-5.35, 4.1, 42.79], [-3.62, 3.08, 40.98], [-5.35, 4.1, 39.16], [-3.62, 3.05, 35.65], [-5.34, 4.09, 33.85], [-3.63, 3.07, 32.02], [-3.62, 1.06, 57.12], [-1.9, 0.03, 55.32], [-3.63, 1.06, 53.5], [-1.89, 0.01, 50.01], [-3.62, 1.04, 48.19], [-1.89, 0.02, 46.38], [-3.62, 1.05, 42.79], [-1.89, 0.02, 40.98], [-3.62, 1.05, 39.16], [-1.89, 6.11, 35.64], [-3.62, 1.04, 33.83], [-1.89, 6.09, 32.03], [-7.08, 1.06, 57.12], [-5.36, 0.03, 55.32], [-7.08, 1.06, 53.5], [-5.35, 0.01, 50.01], [-7.08, 1.04, 48.19], [-5.35, 0.02, 46.38], [-7.08, 1.05, 42.79], [-5.35, 0.02, 40.98], [-7.08, 1.05, 39.16], [-5.35, 0.02, 35.64], [-7.07, 1.05, 33.82], [-5.34, 6.11, 32.02]], "largest_force_eV_per_A": 0.021}, "run_times": ["structure search with the learned potential PET-MAD and D3 (208 atoms): 227 s on 16 vCPUs (AMD EPYC).", "r²SCAN+rVV10 potentials and edges of a bulk crystal in our DFT code, 2 runs (2 to 6 atoms): 4 to 6 s each on 16 vCPUs (AMD EPYC, Intel Xeon).", "HSE06 band edges of a bulk crystal in our DFT code, 2 runs (2 to 6 atoms): 11 to 31 s each on 16 vCPUs (Intel Xeon).", "r²SCAN+rVV10 relaxation of a slab in our DFT code (208 atoms): 714 s on 60 vCPUs (Intel Xeon).", "r²SCAN+rVV10 single point of a slab in our DFT code (208 atoms): 478 s on 60 vCPUs (Intel Xeon).", "r²SCAN+rVV10 relaxation of a slab in our DFT code, 2 runs (88 to 120 atoms): 181 to 253 s each on 16 vCPUs (Intel Xeon).", "r²SCAN+rVV10 single point of a slab in our DFT code, 2 runs (88 to 120 atoms): 210 to 222 s each on 16 vCPUs (Intel Xeon)."]}